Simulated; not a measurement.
{"material": "Pm-3m ScAl₃(100) on R3m InSe(0001)", "family": "metals on semiconductors and insulators", "design": {"substrate": "InSe R3m", "film": "ScAl3", "fit": 1}, "method": "One abrupt interface between two stoichiometric slabs in vacuum, at 0 K, with the film strained to the substrate. Each crystal was relaxed beforehand in r²SCAN+rVV10 in VASP. The learned potential PET-MAD ranked its faces and endings, and with D3 chose the arrangement, and but for a ferromagnet set the film's thinning and inner displacements and each slab's far face, which DFT holds as they are. r²SCAN+rVV10 in our DFT code (PAW, 480 eV, dipole correction) relaxed up to 6 Å on each side of the interface, and the same atoms of each slab alone, for up to three pairs of endings. The values are those of the pair with the highest work of separation less what its two cuts cost in the potential. Band edges are those of the unstrained bulk crystals in HSE06, plus any spin–orbit shift from r²SCAN in VASP, lined up by the atoms' potentials in each slab's middle, and followed to the interface along any field there.", "check_against_measurements": {"summary": "The barriers were compared with published measurements on 249 pairs, whatever face was measured and with a pair's two barriers related by its measured gap, and were 0.45 eV off for electrons and 0.53 for holes (root mean square), with the largest misses on wide gaps. Their differences between two substrates under one metal beat predicting none, though for electrons only narrowly without the gaps of over 5 eV, but those between two metals on one substrate didn't: they were 0.44 eV off against 0.38, though 70% of those measured at 0.2 eV or more had the right sign. The works were compared with those of 62 pairs, mostly from liquid drops on ceramics or glass and then raised by 28% (the median by which the solid metals' calculated surface energies exceed their liquids' measured surface tensions), and were 0.76 J/m² too high on average, most of all on nitrides, SiC and diamond, and their differences were worse than predicting none (1.04 against 0.54 J/m²). The dipole is unchecked. Where two metals' barriers were calculated to differ by 0.65 eV or more, the measured difference was typically a third of that, so a ranking of metals is the calculation's, and may not hold in real contacts. The 25 electron barriers that were calculated at 0.6 eV or less, with 1.5 eV or more for holes, were 0.5 eV too low on average. About a fifth of the library was added after this comparison: most of its magnets, ordered alloys and semimetals, every crystal of over 24 atoms, and those with Pr, Nd or a noble gas. Eleven electron barriers with those metals, seven of them Cr's, were then 0.77 eV off, or 0.43 without Cr on BN, which was 2.2 eV too low. Three more were stopped unfinished.", "properties": {"electron barrier": {"bar": "missed, with an error in a change of substrate of 0.63 eV, against a bar of 0.40 and 1.31 for predicting no change", "least_change_taken_as_resolved": "0.65 eV"}, "hole barrier": {"bar": "missed, with an error in a change of substrate of 0.80 eV, against a bar of 0.40 and 1.71 for predicting no change", "least_change_taken_as_resolved": "0.8 eV"}}, "failed": {"a barrier's change between two metals on one substrate": "an error of 0.44 eV, against a bar of 0.40 and 0.38 for predicting no change", "work of separation": "an error in a change of 1.04 J/m², against a bar of 0.45 and 0.54 for predicting no change"}}, "warnings": ["Nothing tests whether the two crystals would react, or whether this interface could be grown. Other faces, endings or oxygen contents can give very different values."], "caution": "Some of these results are doubtful; see the notes after them.", "substrate": {"formula": "InSe", "space_group": "R3m", "lattice_lengths_A": [4.022, 4.022, 25.297], "face": "(0001)", "cells_in_the_ending": 1, "outer_planes_before_relaxing": "Se, In at 1.3 Å", "hse06_gap_eV": 1.12, "spin_orbit_coupling_included": true, "bare_ionisation_energy_eV": 5.68, "bare_electron_affinity_eV": 4.55}, "film": {"formula": "ScAl3", "space_group": "Pm-3m", "lattice_lengths_A": [4.079, 4.079, 4.079], "face": "(100)", "cells_in_the_ending": 1, "outer_planes_before_relaxing": "ScAl, Al₂ at 2.0 Å", "bare_work_function_eV": 3.75}, "fit": "5 cells of ScAl₃(100) on 6 of InSe(0001), with [010] along [1-210], in 84.1 Å² and 132 atoms; the film is strained by +2.5% and −1.4% in the plane and +0.0% along its normal", "values": {"electron_barrier_eV": 0.22, "hole_barrier_eV": 0.91, "work_of_separation_J_per_m2": 0.69, "shortest_distance_across_A": 2.61, "interface_dipole_eV": -1.02}, "standard_errors": {"electron_barrier_eV": 0.2, "hole_barrier_eV": 0.2}, "definitions": {"electron_barrier_eV": "The substrate's conduction edge less the Fermi level.", "hole_barrier_eV": "The Fermi level less the substrate's valence edge.", "work_of_separation_J_per_m2": "The energy to part the interface into two relaxed slabs, with the film still strained.", "shortest_distance_across_A": "The shortest distance between an atom of the substrate and one of the film.", "interface_dipole_eV": "How far joining raises the film's levels against the substrate's, from where a common vacuum level puts them.", "standard_errors": "Rough allowances for tied endings, a field in a slab or charge in r²SCAN's bands. They aren't statistical, and leave out the method's own error."}, "search": ["the learned potential PET-MAD, with D3's dispersion, relaxed 32 placings of 2 pairs of endings, and has a work of separation of 0.79 J/m² for this one", "InSe ends, before relaxing and in one cell of its face, in Se, In at 1.3 Å", "ScAl₃ ends, before relaxing and in one cell of its face, in ScAl, Al₂ at 2.0 Å"], "other_endings": ["in the same DFT with ScAl₃ ending in Al₂, ScAl at 2.0 Å, which ranks 0.30 J/m² behind: electron barrier 0.31 eV, hole barrier 0.82 eV, dipole −0.44 eV and work of separation 0.41 J/m²"], "bonding": "shortest distance across 2.61 Å (Al–Se, the film's atom first); contacts within 1.17 times their covalent radii and 0.7 Å of both atoms' shortest: Al–Se 2.4 per nm² at 2.61–2.68 Å, Sc–Se 9.5 per nm² at 2.68–3.19 Å", "structure": {"cell_A": [[4.022, 0.0, 0.0], [0.0, 20.899, 0.0], [0.0, 0.0, 50.4]], "symbols": "Se In In Se Se In In Se Se In In Se Se In In Se Se In In Se Se In In Se Se In In Se Se In In Se Se In In Se Se In In Se Se In In Se Se In In Se Se In In Se Se In In Se Se In In Se Se In In Se Se In In Se Se In In Se Al Al Sc Al Al Al Sc Al Al Al Sc Al Al Al Sc Al Al Al Sc Al Al Al Sc Al Al Al Sc Al Al Al Sc Al Al Al Sc Al Al Al Sc Al Al Al Sc Al Al Al Sc Al Al Al Sc Al Al Al Sc Al Al Al Sc Al", "substrate_atoms": 72, "positions_from_the_learned_potential_A": [[2.02, 3.49, 7.63], [0.0, 2.33, 8.9], [4.02, 2.32, 11.7], [4.02, 0.0, 12.97], [4.02, 2.32, 16.07], [2.01, 1.16, 17.34], [2.01, 1.16, 20.13], [4.02, 2.32, 21.4], [2.01, 1.16, 24.5], [0.0, 0.01, 25.76], [2.4, 3.57, 28.53], [2.3, 1.25, 29.94], [0.0, 6.97, 7.63], [2.02, 5.81, 8.9], [2.01, 5.81, 11.7], [2.01, 3.48, 12.97], [2.01, 5.81, 16.07], [0.0, 4.64, 17.34], [4.02, 4.64, 20.13], [2.01, 5.81, 21.4], [4.02, 4.64, 24.5], [2.01, 3.52, 25.75], [0.96, 7.15, 28.46], [0.38, 4.74, 29.84], [2.02, 10.46, 7.63], [0.0, 9.29, 8.9], [4.02, 9.29, 11.7], [4.02, 6.97, 12.97], [4.02, 9.29, 16.07], [2.01, 8.13, 17.34], [2.01, 8.13, 20.13], [4.02, 9.29, 21.4], [2.01, 8.13, 24.5], [3.97, 6.99, 25.83], [2.05, 9.83, 28.5], [3.79, 7.97, 30.94], [0.0, 13.94, 7.63], [2.02, 12.78, 8.9], [2.01, 12.77, 11.7], [2.01, 10.45, 12.97], [2.01, 12.77, 16.07], [0.0, 11.61, 17.34], [4.02, 11.61, 20.13], [2.01, 12.77, 21.4], [4.02, 11.61, 24.5], [2.01, 10.45, 25.78], [3.98, 13.54, 28.58], [4.02, 11.17, 29.79], [2.02, 17.42, 7.63], [0.0, 16.26, 8.9], [4.02, 16.25, 11.7], [4.02, 13.93, 12.97], [4.02, 16.25, 16.07], [2.01, 15.09, 17.34], [2.01, 15.09, 20.13], [4.02, 16.25, 21.4], [2.01, 15.09, 24.5], [4.02, 13.9, 25.75], [2.05, 17.1, 28.6], [1.98, 14.79, 30.09], [0.0, 0.01, 7.63], [2.02, 19.74, 8.9], [2.01, 19.74, 11.7], [2.01, 17.42, 12.97], [2.01, 19.74, 16.07], [0.0, 18.58, 17.34], [4.02, 18.58, 20.13], [2.01, 19.74, 21.4], [4.02, 18.58, 24.5], [2.01, 17.4, 25.78], [0.23, 20.84, 28.59], [0.04, 18.43, 29.81], [3.85, 20.52, 42.76], [1.83, 1.71, 42.77], [3.84, 1.71, 40.67], [1.83, 20.52, 40.73], [3.84, 20.52, 38.65], [1.84, 1.71, 38.65], [3.85, 1.7, 36.63], [1.84, 20.52, 36.61], [3.84, 20.52, 34.58], [1.83, 1.67, 34.53], [3.83, 1.65, 32.39], [1.83, 20.46, 32.7], [3.85, 16.34, 42.76], [1.83, 18.43, 42.77], [3.84, 18.43, 40.67], [1.83, 16.34, 40.73], [3.84, 16.34, 38.65], [1.84, 18.43, 38.65], [3.85, 18.43, 36.64], [1.84, 16.34, 36.6], [3.85, 16.34, 34.57], [1.84, 18.44, 34.6], [3.86, 18.44, 32.52], [1.84, 16.41, 32.7], [3.85, 12.16, 42.76], [1.83, 14.25, 42.77], [3.84, 14.25, 40.67], [1.83, 12.16, 40.73], [3.84, 12.16, 38.65], [1.84, 14.25, 38.65], [3.85, 14.26, 36.62], [1.84, 12.18, 36.59], [3.85, 12.24, 34.54], [1.84, 14.3, 34.51], [3.86, 14.33, 32.34], [1.85, 12.25, 32.67], [3.85, 7.98, 42.76], [1.83, 10.07, 42.77], [3.84, 10.07, 40.67], [1.83, 7.98, 40.73], [3.84, 7.98, 38.65], [1.84, 10.07, 38.65], [3.84, 10.09, 36.59], [1.83, 7.99, 36.58], [3.84, 7.99, 34.57], [1.83, 10.11, 34.5], [3.85, 10.22, 32.42], [1.8, 7.99, 32.65], [3.85, 3.8, 42.76], [1.83, 5.89, 42.77], [3.84, 5.89, 40.67], [1.83, 3.8, 40.73], [3.84, 3.8, 38.65], [1.84, 5.89, 38.65], [3.85, 5.88, 36.59], [1.83, 3.79, 36.59], [3.85, 3.74, 34.55], [1.84, 5.87, 34.5], [3.85, 5.76, 32.45], [1.84, 3.72, 32.69]], "relaxed_positions_A": [[2.02, 3.49, 7.63], [0.0, 2.33, 8.9], [4.02, 2.32, 11.7], [4.02, 0.0, 12.97], [4.02, 2.32, 16.07], [2.01, 1.16, 17.34], [2.01, 1.16, 20.13], [4.02, 2.32, 21.4], [2.01, 1.16, 24.5], [0.0, 0.01, 25.76], [2.4, 3.56, 28.52], [2.44, 1.22, 29.92], [0.0, 6.97, 7.63], [2.02, 5.81, 8.9], [2.01, 5.81, 11.7], [2.01, 3.48, 12.97], [2.01, 5.81, 16.07], [0.0, 4.64, 17.34], [4.02, 4.64, 20.13], [2.01, 5.81, 21.4], [4.02, 4.64, 24.5], [2.01, 3.52, 25.75], [1.73, 6.94, 28.17], [0.38, 4.74, 29.8], [2.02, 10.46, 7.63], [0.0, 9.29, 8.9], [4.02, 9.29, 11.7], [4.02, 6.97, 12.97], [4.02, 9.29, 16.07], [2.01, 8.13, 17.34], [2.01, 8.13, 20.13], [4.02, 9.29, 21.4], [2.01, 8.13, 24.5], [3.96, 6.98, 25.87], [1.91, 9.8, 28.53], [3.8, 7.99, 30.94], [0.0, 13.94, 7.63], [2.02, 12.78, 8.9], [2.01, 12.77, 11.7], [2.01, 10.45, 12.97], [2.01, 12.77, 16.07], [0.0, 11.61, 17.34], [4.02, 11.61, 20.13], [2.01, 12.77, 21.4], [4.02, 11.61, 24.5], [2.01, 10.47, 25.8], [3.93, 13.52, 28.53], [3.92, 11.18, 29.73], [2.02, 17.42, 7.63], [0.0, 16.26, 8.9], [4.02, 16.25, 11.7], [4.02, 13.93, 12.97], [4.02, 16.25, 16.07], [2.01, 15.09, 17.34], [2.01, 15.09, 20.13], [4.02, 16.25, 21.4], [2.01, 15.09, 24.5], [4.02, 13.89, 25.73], [2.02, 17.08, 28.6], [1.94, 14.74, 30.05], [0.0, 0.01, 7.63], [2.02, 19.74, 8.9], [2.01, 19.74, 11.7], [2.01, 17.42, 12.97], [2.01, 19.74, 16.07], [0.0, 18.58, 17.34], [4.02, 18.58, 20.13], [2.01, 19.74, 21.4], [4.02, 18.58, 24.5], [2.01, 17.41, 25.78], [0.36, 20.81, 28.57], [0.01, 18.41, 29.78], [3.84, 20.54, 42.8], [1.83, 1.74, 42.81], [3.84, 1.74, 40.71], [1.83, 20.55, 40.77], [3.84, 20.54, 38.69], [1.83, 1.74, 38.69], [3.84, 1.73, 36.64], [1.82, 20.54, 36.65], [3.82, 20.53, 34.6], [1.82, 1.69, 34.56], [3.8, 1.68, 32.42], [1.81, 20.48, 32.73], [3.84, 16.36, 42.8], [1.83, 18.46, 42.81], [3.84, 18.45, 40.71], [1.83, 16.37, 40.77], [3.84, 16.36, 38.69], [1.83, 18.46, 38.69], [3.84, 18.46, 36.66], [1.83, 16.37, 36.65], [3.84, 16.38, 34.6], [1.82, 18.46, 34.62], [3.84, 18.46, 32.52], [1.83, 16.44, 32.74], [3.84, 12.18, 42.8], [1.83, 14.28, 42.81], [3.84, 14.28, 40.71], [1.83, 12.19, 40.77], [3.84, 12.19, 38.69], [1.83, 14.28, 38.69], [3.84, 14.29, 36.64], [1.83, 12.2, 36.63], [3.84, 12.24, 34.55], [1.83, 14.32, 34.55], [3.84, 14.35, 32.4], [1.83, 12.29, 32.69], [3.84, 8.0, 42.8], [1.83, 10.1, 42.81], [3.84, 10.1, 40.71], [1.83, 8.01, 40.77], [3.84, 8.01, 38.69], [1.83, 10.1, 38.69], [3.84, 10.11, 36.61], [1.83, 8.01, 36.62], [3.84, 8.01, 34.59], [1.83, 10.11, 34.5], [3.84, 10.27, 32.39], [1.83, 8.0, 32.66], [3.84, 3.82, 42.8], [1.83, 5.92, 42.81], [3.84, 5.92, 40.71], [1.83, 3.83, 40.77], [3.84, 3.83, 38.69], [1.83, 5.92, 38.69], [3.84, 5.91, 36.61], [1.83, 3.81, 36.63], [3.85, 3.78, 34.57], [1.83, 5.9, 34.52], [3.85, 5.75, 32.42], [1.84, 3.74, 32.71]], "largest_force_eV_per_A": 0.026}, "notes_on_the_results": {"known_limit": "The crystals have begun to react or mix, which the values include, where atoms have lost at least half of their shortest bonds to their own crystal and are bonded to the other: 1 Se of InSe (from In to Al). Against measurements of liquid metals on crystals with a gap, this method's works of separation did worse than predicting no change. They are those of ideal, clean faces, and can be many times the measured ones, above all on diamond, SiC and nitrides. Where a line on other endings gives only their values, their warnings weren't printed. Such an ending may have a field, charge in its bands, next to no gap or rearranged atoms, as about half of those in a test of junctions did. Our DFT code often warns that a k-mesh, which is shifted off Γ, lacks the crystal's symmetry. For 107 bulk crystals with that warning, the HSE06 gaps were within 0.1 eV of VASP's. Its effect on the slabs is untested.", "warnings": ["The Fermi level has reached r²SCAN's own conduction band, whose carriers hold it back, so the barriers are less sure. The edges are read just behind the relaxed atoms.", "The interface has rearranged, moving an atom of Se in InSe by 2.1 Å. The work includes that, and another search could end elsewhere."]}, "run_times": ["structure search with the learned potential PET-MAD and D3 (132 atoms): 156 s on 16 vCPUs (Intel Xeon).", "r²SCAN+rVV10 potentials and edges of a bulk crystal in our DFT code (4 atoms): 8 s on 16 vCPUs (Intel Xeon).", "HSE06 band edges of a bulk crystal in our DFT code (4 atoms): 13 s on 16 vCPUs (AMD EPYC).", "r²SCAN+rVV10 relaxation of a slab in our DFT code, 5 runs (60 to 132 atoms): 49 to 923 s each on 16 vCPUs (AMD EPYC, Intel Xeon).", "r²SCAN+rVV10 single point of a slab in our DFT code, 5 runs (60 to 132 atoms): 27 to 356 s each on 16 vCPUs (AMD EPYC, Intel Xeon)."]}